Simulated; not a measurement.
{"formula": "Y2GaSbO7", "space_group": "Imma", "property": "band gap", "method": {"name": "HSE06, without phonons or spin–orbit coupling, but for the values that name the coupling", "program": "dft"}, "notes": ["The change that spin–orbit coupling makes to the gap is from HSE06 made self-consistent with it."], "values": {"band_gap_eV": 4.35, "gap_type": "direct", "valence_top_at": "Γ", "conduction_bottom_at": "Γ", "least_direct_gap_eV": 4.35, "band_gap_with_spin_orbit_eV": 4.35, "least_direct_gap_with_spin_orbit_eV": 4.35}, "structure": {"cell": {"a": 7.149, "b": 7.274, "c": 10.174}, "sites": [["Y", "4a", 0, 0, 0], ["Y", "4c", 0.25, 0.25, 0.25], ["Ga", "4d", 0.25, 0.25, 0.75], ["Sb", "4b", 0, 0, 0.5], ["O", "4e", 0, 0.25, 0.1263], ["O", "4e", 0, 0.25, 0.4194], ["O", "4e", 0, 0.25, 0.8331], ["O", "16j", 0.2046, 0.0391, 0.6257]], "relaxed_in": "r²SCAN", "starting_structure": "a guess, made by putting other elements into another crystal's structure, and relaxing or resizing it with learned potentials"}, "ground_state": {"method": "r²SCAN", "program": "dft", "energy_above_hull_meV_per_atom": 2, "band_gap_eV": 3.39, "band_gap_with_spin_orbit_eV": 3.39, "magnetic_order": "none"}, "notes_on_the_results": {"on_the_method": {"known_error": "In our tests on crystals other than halides to which it gave 4 to 6 eV, HSE06 missed 14 measured band gaps by 0.4 eV on average, nearly always too narrow, and 28 edges of absorption by as much, either way."}}, "run_times": {"this_property": ["HSE06 single point with band energies (22 atoms, 3×3×3 k-mesh, bands at 6 k-points): 27 s on 16 vCPUs (AMD EPYC).", "HSE06 single point (22 atoms, 16 k-points): 13 s on 16 vCPUs (AMD EPYC).", "HSE06+SOC single point (22 atoms, 16 k-points): 79 s on 16 vCPUs (AMD EPYC).", "Together these used 32 vCPU-minutes."]}}